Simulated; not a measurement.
{"property": "how strain changes a point defect's energies", "host": "germanium", "formula": "Ge", "defect": "an interstitial Li", "symbol": "Li_i", "method": "Plane-wave PAW DFT, in a supercell of 256 sites with one k-point away from Γ, Gaussian smearing of 0.01 eV and no symmetry, at 0 K and without vibrations, dispersion or spin–orbit coupling. Each charge starts from its own lowest site, structure and spin, which a search of many sites, rebonded shapes and random moves had found in r²SCAN and HSE06, without strain and with an older build. HSE06 relaxed the atoms to 0.005 eV/Å without strain, and to 0.01 at each strain of the series. DD-r²SCAN and r²SCAN each moved the atoms again, without strain. Each method has its own lattice and elastic constants, and its cutoff's middle is 390 eV in HSE06, 450 eV in DD-r²SCAN and 450 eV in r²SCAN. DD-r²SCAN is a dielectric-dependent global hybrid on r²SCAN, whose 5.8% of exact exchange is the inverse of r²SCAN's optical permittivity. Each relaxed cell was searched for lower electronic states. A strained one starts from the unstrained structure and magnetic order, so another form may come lower under strain. Dipoles come from the stress less the perfect supercell's, averaged over the defect's own symmetry. Charged formation energies have Kumagai and Oba's correction, with r²SCAN's static permittivity and its slope in the strain. Their dipoles take the band edge's own slope, in place of the program's estimated offset.", "known_error": "Against measurements, and as a share of their mean size, HSE06 missed the volumes of 12 dopants in Si, Ge, GaAs and diamond by 20% on average, the pressure shifts of 16 levels in Si, Ge, GaAs and InP by 19%, and the traceless dipoles of 6 defects in Si and diamond by 26%, with every clear sign right. Most of those levels' shifts are largely the band's own. No other host was checked, and so no oxide or nitride.", "definitions": "Strain and stress are positive in tension. The conventional cell's a lies along x and its b in the plane of x and y, and tensors are listed as xx, yy, zz, yz, xz and xy. The elastic dipole is minus the formation energy's slope in the strain, with the atoms' chemical potentials fixed. The relaxation volume is that energy's slope in the pressure, where 1 Å³ is 6.24 meV/GPa. It's the crystal's change of volume at a fixed number of sites. An atom's listed neighbours are only its nearest, and may leave out bonds that are over about a tenth longer. A charged defect's values depend on where its electrons go, and have the Fermi level tied to the valence band's top unless they name the conduction band. Where a strain splits either edge, dipoles and slopes take its mean, while the series takes the highest valence state and the lowest conduction one. Germanium's gap and conduction edge are taken at L, as in the real crystal, though a method can put Γ lower. Under biaxial strain the crystal is a film on the named plane with a free face, and under uniaxial stress a bar along the named direction with free sides, both by linear elasticity.", "notes": ["In this host relaxation volumes, and the slopes that follow from them, depend on the supercell's size. In r²SCAN a larger supercell changed 9 of 13 tested states' relaxation volumes in this host by 12 to 36%."], "host_crystal": {"space_group": "Fd-3m", "a_b_c_Å": {"HSE06": [5.686, 5.686, 5.686], "DD-r²SCAN": [5.667, 5.667, 5.667], "r²SCAN": [5.676, 5.676, 5.676]}, "volume_per_atom_Å3": {"HSE06": 22.98, "DD-r²SCAN": 22.75, "r²SCAN": 22.86}, "bulk_modulus_GPa": {"HSE06": 72, "DD-r²SCAN": 74, "r²SCAN": 72}, "elastic_constants_in_HSE06_GPa": {"C11": 128, "C12": 44, "C44": 68}, "band_gap_eV": {"HSE06": 0.74, "DD-r²SCAN": 0.67, "r²SCAN": 0.43}, "gap_under_pressure_meV_per_GPa": {"HSE06": 50.6, "DD-r²SCAN": 48.3, "r²SCAN": 46.5}, "dipole_to_add_per_unit_charge_for_the_conduction_band_in_HSE06_eV": [3.7, 3.7, 3.7, 0.0, 0.0, 0.0]}, "states": [{"charge": 1, "net_spin_μB": 0, "structure_in_HSE06": {"point_group_within_0.04_Å": "-43m", "in_words": "One Li lies between the sites, with 4 Ge at 2.54 Å and 6 Ge at 2.87 Å.", "nearest_atoms_Å": ["Li 0.00 0.00 0.00", "Ge -1.47 -1.47 -1.47", "Ge 1.47 1.47 -1.47", "Ge 1.47 -1.47 1.47", "Ge -1.47 1.47 1.47", "Ge 0.00 2.87 0.00", "Ge 2.87 0.00 0.00", "Ge 0.00 0.00 2.87", "Ge 0.00 0.00 -2.87", "Ge 0.00 -2.87 0.00", "Ge -2.87 0.00 0.00"]}, "Bader_charges_and_volumes_in_HSE06": "Li +0.86 e and 3.3 Å³", "elastic_dipole_eV": {"HSE06": [3.8, 3.8, 3.8, 0.0, 0.0, 0.0], "DD-r²SCAN": [4.1, 4.1, 4.1, 0.0, 0.0, 0.0], "r²SCAN": [4.1, 4.1, 4.1, 0.0, 0.0, 0.0]}, "relaxation_volume_Å3": {"HSE06": 8.4, "DD-r²SCAN": 8.8, "r²SCAN": 9.1}, "relaxation_volume_with_the_Fermi_level_at_the_conduction_band_Å3": {"HSE06": 16.5, "DD-r²SCAN": 16.6, "r²SCAN": 16.5}, "slopes_of_the_formation_energy": {"meV_per_%_of_biaxial_strain": {"(0 0 1)": {"HSE06": -49, "DD-r²SCAN": -53, "r²SCAN": -53}}, "meV_per_%_of_strain_under_uniaxial_stress": {"[1 1 0]": {"HSE06": -24, "DD-r²SCAN": -26, "r²SCAN": -26}}}}], "agreement_of_the_methods": "Each of the defect's volumes and slopes has 3 methods. Of the 4 that aren't close to zero, they agree on every sign, and their range is a median 7% of the largest size.", "series_in_HSE06": {"hydrostatic_pressure": {"volume_change_%": [-1.5, 0.0, 1.5], "pressure_GPa": [1.13, 0.0, -1.04], "band_gap_eV": [0.796, 0.74, 0.686], "charge_+1": {"change_in_formation_energy_meV": [57, 0, -55], "the_same_at_the_conduction_band_meV": [113, 0, -109], "mean_distance_from_Li_to_its_4_nearest_Ge_Å": [2.533, 2.545, 2.558]}}, "biaxial_strain_on_(0 0 1)": {"strain_%": [-2.0, -1.0, 0.0, 1.0, 2.0], "stress_GPa": [-3.05, -1.47, 0.0, 1.36, 2.62], "volume_change_per_unit_strain": 1.3, "band_gap_eV": [0.715, 0.735, 0.74, 0.598, 0.45], "rise_of_the_valence_top_beyond_its_mean_slope_meV": [101, 48, 0, 91, 179], "what_spin–orbit_coupling_would_add_to_that_rise_meV": [1, 0, 0, -35, -54], "charge_+1": {"change_in_formation_energy_meV": [203, 98, 0, 43, 85], "the_same_at_the_conduction_band_meV": [178, 93, 0, -100, -206], "mean_distance_from_Li_to_its_4_nearest_Ge_Å": [2.525, 2.535, 2.545, 2.556, 2.566]}}, "uniaxial_stress_along_[1 1 0]": {"strain_%": [-1.0, 0.0, 1.0], "stress_GPa": [-1.42, 0.0, 1.35], "volume_change_per_unit_strain": 0.64, "band_gap_eV": [0.639, 0.74, 0.616], "rise_of_the_valence_top_beyond_its_mean_slope_meV": [68, 0, 44], "what_spin–orbit_coupling_would_add_to_that_rise_meV": [-27, 0, -12], "charge_+1": {"change_in_formation_energy_meV": [92, 0, 20], "the_same_at_the_conduction_band_meV": [-9, 0, -104], "mean_distance_from_Li_to_its_4_nearest_Ge_Å": [2.54, 2.545, 2.55]}}}, "run_times": ["HSE06 relaxation and search for lower states of the perfect supercell, in the DFT code (256 atoms): 84 s on one H200.", "HSE06 relaxation and search for lower states, in the DFT code (257 atoms): 84 s on one H200.", "HSE06 relaxations and searches for lower states under strain of the perfect supercell, in the DFT code, 3 runs (256 atoms): 146 to 266 s each on one H200.", "HSE06 relaxations and searches for lower states under strain, in the DFT code (257 atoms): 599 s on one H200.", "DD-r²SCAN relaxation and search for lower states of the perfect supercell, in the DFT code (256 atoms): 108 s on one H200.", "DD-r²SCAN relaxation and search for lower states, in the DFT code (257 atoms): 101 s on one H100.", "r²SCAN relaxation and search for lower states of the perfect supercell, in the DFT code (256 atoms): 252 s on 32 vCPUs (AMD EPYC).", "r²SCAN relaxation and search for lower states, in the DFT code (257 atoms): 218 s on 32 vCPUs (AMD EPYC)."]}